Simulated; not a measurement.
{"material": "Pmc2₁ ScAlN₂(010) [wurtzite (10-10)] on Fm-3m PbTe(100)", "family": "junctions of semiconductors and insulators", "design": {"substrate": "PbTe", "film": "ScAlN2", "fit": 1}, "method": "One abrupt interface between two stoichiometric slabs in vacuum, at 0 K, with the film strained to the substrate. Indices are on the axes of each space group's standard setting. Each crystal was relaxed beforehand in r²SCAN+rVV10 in VASP. The learned potential PET-MAD ranked its faces and endings, and with D3 chose the arrangement, and but for magnetic metals and some other magnets set the film's thinning and inner displacements and each slab's far face, which DFT holds as they are. r²SCAN+rVV10 in our DFT code (PAW, 480 eV, dipole correction) relaxed up to 6 Å on each side of the interface, and the same atoms of each slab alone, for up to three pairs of endings. The values are those of the pair with the highest work of separation less the cost of its two cuts, which is the potential's less what the bare slabs gain in DFT. Band edges are those of the unstrained bulk crystals in HSE06, plus any spin–orbit shift, lined up by the atoms' potentials in each slab's middle, and followed to the interface along any field there. The spin–orbit shifts of PbTe are HSE06's own, on that build. They're how far the whole zone's edges move, against the mean potential, when the coupling is turned on.", "check_against_measurements": {"summary": "The valence offsets were compared with published measurements on 103 pairs, whatever face was measured, and the conduction offsets on 40, many of them derived from measured gaps. They were 0.91 and 0.93 eV off (root mean square). Half of the valence offsets were within 0.38 eV, but 19 missed by over 1 eV, and the worst by 3.9 eV. Sorted afterwards, those with a face that is said to be made neutral by a partly filled plane, or with a warning of a field, did no better than predicting no change, and those with a gap of over 6 eV were about 1.2 eV off. The work and the dipole are unchecked. About a fifth of the library was added after this comparison: most of its magnets, ordered alloys and semimetals, every crystal of over 24 atoms, and those with Pr, Nd or a noble gas.", "properties": {"valence offset": {"bar": "missed, with a mean error in a change of 0.92 eV, against a bar of 0.35 and 1.76 for predicting no change", "least_change_taken_as_resolved": "0.95 eV"}, "conduction offset": {"bar": "missed, with a mean error in a change of 0.70 eV, against a bar of 0.35 and 1.42 for predicting no change", "least_change_taken_as_resolved": "0.95 eV"}}}, "known_limit": "Our DFT code often warns that a k-mesh, which is shifted off Γ, lacks the crystal's symmetry. For 107 bulk crystals with that warning, the HSE06 gaps were within 0.1 eV of VASP's. Its effect on the slabs is untested.", "warnings": ["Under this face, ScAlN₂'s ordered cell has planes with unlike shares of Sc and Al, where a random alloy's are alike. So its bare levels and the values belong to this ordering and ending, and needn't be the alloy's.", "ScAlN₂ is a small ordered cell, which stands for a crystal whose mixed atoms are usually disordered. Its gap and band edges may differ from a random one's by a few tenths of an eV.", "Nothing tests how far the two crystals would react in time, or whether this interface could be grown. Other faces, endings or oxygen contents can give very different values."], "caution": "Some of these results are doubtful; see the notes after them.", "substrate": {"formula": "PbTe", "space_group": "Fm-3m", "lattice_lengths_A": [6.508, 6.508, 6.508], "face": "(100)", "cells_in_the_ending": 1, "outer_planes_before_relaxing": "PbTe, PbTe at 3.3 Å", "on_the_relaxed_bare_face": "each element's outermost atom lies at a depth of 0.0 Å for Te and 0.2 Å for Pb", "hse06_gap_eV": 0.2, "r2scan_rvv10_gap_without_spin_orbit_coupling_eV": 1.03, "spin_orbit_coupling_included": true, "bare_ionisation_energy_eV": 4.71, "bare_electron_affinity_eV": 4.51}, "film": {"formula": "ScAlN2", "space_group": "Pmc2_1", "lattice_lengths_A": [3.322, 5.916, 4.934], "face": "(010)", "cells_in_the_ending": 1, "outer_planes_before_relaxing": "ScN, AlN at 1.0 Å, AlN at 2.8 Å", "on_the_relaxed_bare_face": "each element's outermost atom lies at a depth of 0.0 Å for Sc, 0.0 Å for N and 0.9 Å for Al", "note": "The lattice lengths are the unstrained crystal's, and the bare levels the strained film's.", "hse06_gap_eV": 4.21, "r2scan_rvv10_gap_without_spin_orbit_coupling_eV": 3.37, "spin_orbit_coupling_included": false, "bare_ionisation_energy_eV": 4.48, "bare_electron_affinity_eV": 0.27}, "fit": "4 cells of ScAlN₂(010) on 3 of PbTe(100), with [100] along [001], in 63.5 Å² and 170 atoms; the film is strained by −1.1% and −2.0% in the plane and +1.6% along its normal", "values": {"valence_offset_eV": -1.18, "conduction_offset_eV": 2.83, "work_of_separation_J_per_m2": 1.0, "shortest_distance_across_A": 2.41, "interface_dipole_eV": -1.41, "alignment": "straddling (type I), with the lower conduction edge in PbTe and the higher valence edge in PbTe"}, "standard_errors": {}, "definitions": {"valence_offset_eV": "The film's valence edge less the substrate's.", "conduction_offset_eV": "The film's conduction edge less the substrate's.", "work_of_separation_J_per_m2": "The energy to part the interface into two relaxed slabs, with the film still strained.", "shortest_distance_across_A": "The shortest distance between an atom of the substrate and one of the film.", "interface_dipole_eV": "How far joining raises the film's levels against the substrate's, from where a common vacuum level puts them."}, "search": ["the learned potential PET-MAD, with D3's dispersion, relaxed 32 placings, and has a work of separation of 1.02 J/m² for this one", "PbTe ends, before relaxing and in one cell of its face, in PbTe, PbTe at 3.3 Å", "ScAlN₂ ends, before relaxing and in one cell of its face, in ScN, AlN at 1.0 Å, AlN at 2.8 Å", "ScAlN₂'s indices are on its ordered cell's axes, and its (010) is the (10-10) face of its parent wurtzite"], "other_endings": [], "bonding": "shortest distance across 2.41 Å (N–Pb, the film's atom first); contacts within 1.17 times their covalent radii and 0.7 Å of both atoms' shortest: N–Pb 3.1 per nm² at 2.41–2.48 Å, Sc–Te 6.3 per nm² at 3.06–3.39 Å, Sc–Pb 3.1 per nm² at 3.32–3.55 Å", "structure": {"cell_A": [[4.602, 4.602, 0.0], [-9.203, 4.602, 0.0], [0.0, 0.0, 57.6]], "symbols": "Pb Te Pb Te Pb Te Pb Te Pb Te Pb Te Pb Te Pb Te Pb Te Pb Te Pb Te Pb Te Pb Te Pb Te Pb Te Pb Te Pb Te Pb Te Pb Te Pb Te Pb Te Sc N Al N N Al N Sc Sc N Al N N Al N Sc Sc N Al N N Al N Sc Sc N Al N N Al N Sc Sc N Al N N Al N Sc Sc N Al N N Al N Sc Sc N Al N N Al N Sc Sc N Al N N Al N Sc Sc N Al N N Al N Sc Sc N Al N N Al N Sc Sc N Al N N Al N Sc Sc N Al N N Al N Sc Sc N Al N N Al N Sc Sc N Al N N Al N Sc Sc N Al N N Al N Sc Sc N Al N N Al N Sc", "substrate_atoms": 42, "positions_from_the_learned_potential_A": [[-4.61, 4.61, 6.91], [-2.31, 6.9, 6.76], [-2.3, 6.9, 9.88], [-4.6, 4.6, 9.98], [-4.6, 4.6, 13.28], [-2.3, 6.9, 13.28], [-2.3, 6.9, 16.53], [-4.6, 4.6, 16.53], [-4.6, 4.6, 19.78], [-2.3, 6.9, 19.78], [-2.35, 6.89, 22.92], [-4.65, 4.56, 23.17], [-4.33, 4.24, 26.08], [-2.42, 6.69, 26.32], [-0.01, 0.01, 6.91], [2.3, 2.3, 6.76], [-6.9, 6.9, 9.88], [-4.6, 9.2, 9.98], [0.0, 0.0, 13.28], [2.3, 2.3, 13.28], [2.3, 2.3, 16.53], [0.0, 0.0, 16.53], [0.0, 0.0, 19.78], [2.3, 2.3, 19.78], [2.18, 2.44, 23.24], [-4.58, 9.17, 23.01], [-8.5, 4.65, 26.88], [2.35, 2.54, 26.33], [-0.01, 4.61, 6.91], [-2.31, 2.3, 6.76], [-2.3, 2.3, 9.88], [-0.0, 4.6, 9.98], [-0.0, 4.6, 13.28], [-2.3, 2.3, 13.28], [-2.3, 2.3, 16.53], [-0.0, 4.6, 16.53], [-0.0, 4.6, 19.78], [-2.3, 2.3, 19.78], [-2.21, 2.18, 23.03], [-0.05, 4.63, 22.99], [0.12, 5.01, 26.73], [-2.09, 2.22, 26.11], [-2.08, 3.77, 50.84], [-0.08, 1.77, 50.82], [-1.52, 0.91, 49.93], [-2.87, 2.27, 49.77], [3.45, 5.15, 48.11], [-4.43, 8.43, 47.98], [-1.86, 3.56, 47.04], [-0.33, 2.03, 46.99], [-2.06, 3.76, 44.92], [-0.13, 1.84, 44.87], [-1.55, 0.95, 43.91], [-2.88, 2.28, 43.78], [3.45, 5.15, 42.13], [-4.43, 8.42, 42.0], [-1.86, 3.56, 41.04], [-0.34, 2.03, 41.0], [-2.06, 3.76, 38.91], [-0.13, 1.84, 38.86], [-1.55, 0.95, 37.9], [-2.88, 2.28, 37.77], [3.45, 5.15, 36.12], [-4.43, 8.42, 36.0], [-1.86, 3.56, 35.04], [-0.34, 2.03, 34.99], [-2.05, 3.76, 32.91], [-0.13, 1.86, 32.86], [-1.55, 0.98, 31.9], [-2.88, 2.29, 31.76], [-1.1, 0.6, 30.11], [-4.38, 8.44, 30.06], [-1.85, 3.61, 29.14], [-0.44, 2.18, 28.98], [-7.83, 4.92, 50.84], [-5.83, 2.92, 50.82], [-2.67, 6.66, 49.93], [-4.02, 8.02, 49.77], [-2.3, 6.3, 48.11], [-0.98, 4.98, 47.98], [-7.61, 4.71, 47.04], [-6.09, 3.18, 46.99], [-7.81, 4.91, 44.92], [-5.89, 2.99, 44.87], [-2.7, 6.7, 43.91], [-4.03, 8.03, 43.78], [-2.3, 6.3, 42.13], [-0.98, 4.97, 42.0], [-7.61, 4.71, 41.04], [-6.09, 3.18, 41.0], [-7.81, 4.91, 38.91], [-5.89, 2.99, 38.86], [-2.7, 6.7, 37.9], [-4.03, 8.03, 37.77], [-2.3, 6.3, 36.12], [-0.98, 4.97, 36.0], [-7.61, 4.71, 35.04], [-6.09, 3.18, 34.99], [-7.8, 4.94, 32.94], [-5.86, 2.99, 32.87], [-2.68, 6.73, 31.95], [-4.01, 8.06, 31.84], [-2.27, 6.34, 30.17], [-0.94, 4.98, 30.03], [-7.55, 4.63, 29.06], [-6.06, 3.15, 28.99], [0.22, 6.07, 50.84], [2.22, 4.07, 50.82], [0.78, 3.21, 49.93], [-0.57, 4.57, 49.77], [1.15, 2.85, 48.11], [-6.73, 6.13, 47.98], [0.44, 5.86, 47.04], [1.97, 4.34, 46.99], [0.24, 6.06, 44.92], [2.17, 4.14, 44.87], [0.75, 3.25, 43.91], [-0.58, 4.58, 43.78], [1.15, 2.85, 42.13], [-6.73, 6.12, 42.0], [0.44, 5.86, 41.04], [1.96, 4.33, 41.0], [0.24, 6.06, 38.91], [2.17, 4.14, 38.86], [0.75, 3.25, 37.9], [-0.58, 4.58, 37.77], [1.15, 2.85, 36.12], [-6.73, 6.12, 36.0], [0.44, 5.86, 35.04], [1.96, 4.33, 34.99], [0.26, 6.07, 32.92], [2.19, 4.14, 32.85], [0.76, 3.26, 31.9], [-0.56, 4.59, 31.81], [1.14, 2.84, 30.11], [-6.7, 6.1, 29.99], [0.5, 5.76, 29.02], [2.14, 4.19, 29.02], [-5.53, 7.22, 50.84], [-3.53, 5.22, 50.82], [-4.97, 4.36, 49.93], [-6.32, 5.72, 49.77], [-4.61, 4.0, 48.11], [-3.28, 2.68, 47.98], [-5.31, 7.01, 47.04], [-3.79, 5.49, 46.99], [-5.51, 7.21, 44.92], [-3.59, 5.29, 44.87], [-5.0, 4.4, 43.91], [-6.33, 5.73, 43.78], [-4.61, 4.0, 42.13], [-3.28, 2.67, 42.0], [-5.31, 7.01, 41.04], [-3.79, 5.48, 41.0], [-5.51, 7.21, 38.91], [-3.59, 5.29, 38.86], [-5.0, 4.4, 37.9], [-6.33, 5.73, 37.77], [-4.61, 4.0, 36.12], [-3.28, 2.67, 36.0], [-5.31, 7.01, 35.04], [-3.79, 5.48, 34.99], [-5.5, 7.22, 32.92], [-3.58, 5.29, 32.86], [-4.99, 4.4, 31.9], [-6.33, 5.72, 31.79], [-4.6, 4.01, 30.09], [-3.26, 2.66, 29.96], [-5.27, 7.03, 29.19], [-3.78, 5.57, 29.06]], "relaxed_positions_A": [[-4.61, 4.61, 6.91], [-2.31, 6.9, 6.76], [-2.3, 6.9, 9.88], [-4.6, 4.6, 9.98], [-4.6, 4.6, 13.28], [-2.3, 6.9, 13.28], [-2.3, 6.9, 16.53], [-4.6, 4.6, 16.53], [-4.6, 4.6, 19.78], [-2.3, 6.9, 19.78], [-2.36, 6.89, 22.9], [-4.69, 4.57, 23.19], [-4.34, 4.23, 26.08], [-2.44, 6.77, 26.28], [-0.01, 0.01, 6.91], [2.3, 2.3, 6.76], [-6.9, 6.9, 9.88], [-4.6, 9.2, 9.98], [0.0, 0.0, 13.28], [2.3, 2.3, 13.28], [2.3, 2.3, 16.53], [0.0, 0.0, 16.53], [0.0, 0.0, 19.78], [2.3, 2.3, 19.78], [2.12, 2.42, 23.2], [-4.61, 9.16, 23.03], [-8.67, 4.52, 27.0], [2.07, 2.52, 26.36], [-0.01, 4.61, 6.91], [-2.31, 2.3, 6.76], [-2.3, 2.3, 9.88], [-0.0, 4.6, 9.98], [0.0, 4.6, 13.28], [-2.3, 2.3, 13.28], [-2.3, 2.3, 16.53], [0.0, 4.6, 16.53], [0.0, 4.6, 19.78], [-2.3, 2.3, 19.78], [-2.23, 2.16, 22.99], [-0.09, 4.64, 23.0], [0.08, 5.0, 26.74], [-2.14, 2.2, 26.07], [-2.05, 3.78, 50.86], [-0.05, 1.78, 50.84], [-1.48, 0.92, 49.95], [-2.84, 2.28, 49.79], [3.48, 5.16, 48.13], [-4.4, 8.44, 48.0], [-1.83, 3.56, 47.06], [-0.3, 2.04, 47.01], [-2.03, 3.76, 44.94], [-0.1, 1.84, 44.89], [-1.52, 0.95, 43.93], [-2.85, 2.28, 43.8], [3.48, 5.16, 42.15], [-4.4, 8.43, 42.02], [-1.83, 3.56, 41.06], [-0.3, 2.04, 41.01], [-2.03, 3.76, 38.93], [-0.1, 1.84, 38.88], [-1.52, 0.95, 37.92], [-2.85, 2.28, 37.79], [3.48, 5.16, 36.14], [-4.4, 8.43, 36.02], [-1.83, 3.56, 35.05], [-0.3, 2.04, 35.01], [-2.02, 3.77, 32.92], [-0.1, 1.86, 32.88], [-1.52, 0.98, 31.91], [-2.86, 2.3, 31.77], [-1.08, 0.62, 30.12], [-4.35, 8.45, 30.1], [-1.8, 3.6, 29.16], [-0.39, 2.19, 28.98], [-7.8, 4.93, 50.86], [-5.8, 2.93, 50.84], [-2.63, 6.67, 49.95], [-3.99, 8.03, 49.79], [-2.27, 6.31, 48.13], [-0.95, 4.99, 48.0], [-7.58, 4.72, 47.06], [-6.05, 3.19, 47.01], [-7.78, 4.92, 44.94], [-5.85, 2.99, 44.89], [-2.67, 6.71, 43.93], [-4.0, 8.04, 43.8], [-2.27, 6.31, 42.15], [-0.94, 4.98, 42.02], [-7.58, 4.72, 41.06], [-6.06, 3.19, 41.01], [-7.78, 4.92, 38.93], [-5.85, 2.99, 38.88], [-2.67, 6.71, 37.92], [-4.0, 8.04, 37.79], [-2.27, 6.31, 36.14], [-0.94, 4.98, 36.02], [-7.58, 4.72, 35.05], [-6.06, 3.19, 35.01], [-7.77, 4.95, 32.95], [-5.83, 3.0, 32.89], [-2.66, 6.73, 31.96], [-3.98, 8.06, 31.86], [-2.24, 6.36, 30.17], [-0.92, 4.99, 30.05], [-7.53, 4.63, 29.11], [-6.04, 3.17, 29.0], [0.26, 6.08, 50.86], [2.26, 4.08, 50.84], [0.82, 3.22, 49.95], [-0.54, 4.58, 49.79], [1.18, 2.86, 48.13], [-6.7, 6.14, 48.0], [0.47, 5.87, 47.06], [2.0, 4.34, 47.01], [0.27, 6.07, 44.94], [2.2, 4.14, 44.89], [0.78, 3.25, 43.93], [-0.55, 4.58, 43.8], [1.18, 2.86, 42.15], [-6.7, 6.13, 42.02], [0.47, 5.87, 41.06], [2.0, 4.34, 41.01], [0.27, 6.07, 38.93], [2.2, 4.14, 38.88], [0.78, 3.25, 37.92], [-0.55, 4.58, 37.79], [1.18, 2.86, 36.14], [-6.7, 6.13, 36.02], [0.47, 5.87, 35.05], [2.0, 4.34, 35.01], [0.29, 6.08, 32.94], [2.22, 4.15, 32.87], [0.79, 3.27, 31.92], [-0.53, 4.6, 31.82], [1.18, 2.86, 30.13], [-6.68, 6.11, 30.0], [0.54, 5.76, 29.05], [2.16, 4.22, 29.02], [-5.5, 7.23, 50.86], [-3.5, 5.23, 50.84], [-4.93, 4.37, 49.95], [-6.29, 5.73, 49.79], [-4.57, 4.01, 48.13], [-3.25, 2.68, 48.0], [-5.28, 7.02, 47.06], [-3.75, 5.49, 47.01], [-5.48, 7.22, 44.94], [-3.55, 5.29, 44.89], [-4.97, 4.4, 43.93], [-6.3, 5.73, 43.8], [-4.57, 4.01, 42.15], [-3.25, 2.68, 42.02], [-5.28, 7.02, 41.06], [-3.76, 5.49, 41.01], [-5.48, 7.22, 38.93], [-3.55, 5.29, 38.88], [-4.97, 4.4, 37.92], [-6.3, 5.73, 37.79], [-4.57, 4.01, 36.14], [-3.25, 2.68, 36.02], [-5.28, 7.02, 35.05], [-3.76, 5.49, 35.01], [-5.48, 7.22, 32.93], [-3.54, 5.29, 32.87], [-4.96, 4.41, 31.91], [-6.3, 5.73, 31.79], [-4.58, 4.02, 30.09], [-3.22, 2.67, 29.97], [-5.21, 7.04, 29.21], [-3.75, 5.58, 29.05]], "largest_force_eV_per_A": 0.068}, "notes_on_the_results": {"warnings": ["Spin–orbit coupling may close or invert PbTe's gap, so its edges may be out by a few tenths of an eV.", "The comparison with measurements had no search of the whole zone, and took every spin–orbit shift from r²SCAN, so it doesn't test how the edges of PbTe are found here."]}, "run_times": ["structure search with the learned potential PET-MAD and D3 (170 atoms): 228 s on 16 vCPUs (AMD EPYC).", "r²SCAN+rVV10 potentials and edges of a bulk crystal in our DFT code, 2 runs (2 to 8 atoms): 4 to 8 s each on 16 vCPUs (AMD EPYC, Intel Xeon).", "HSE06 band edges of a bulk crystal in our DFT code, 2 runs (2 to 8 atoms): 5 to 7 s each on 16 vCPUs (AMD EPYC).", "r²SCAN+rVV10 relaxation of a slab in our DFT code, 3 runs (42 to 170 atoms): 25 to 1,390 s each on 16 vCPUs (AMD EPYC, Intel Xeon).", "r²SCAN+rVV10 single point of a slab in our DFT code, 3 runs (42 to 170 atoms): 15 to 330 s each on 16 vCPUs (AMD EPYC, Intel Xeon).", "HSE06 band edges of PbTe, at listed points and over the zone, in our DFT code (2 atoms): 8 s on 16 vCPUs (AMD EPYC).", "HSE06 band edges of PbTe over the zone, without and with spin–orbit coupling, each started from r²SCAN, in our DFT code (2 atoms): 23 s on 16 vCPUs (Intel Xeon).", "HSE06 band edges of ScAlN₂, at listed points and over the zone, in our DFT code (8 atoms): 7 s on 16 vCPUs (Intel Xeon)."]}